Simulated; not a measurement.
{"series": "The ideal strength of wurtzite crystals in shear on (1 0 -1 0) along [-1 2 -1 0]", "what_changes": "the crystal", "about": "These values are gathered from the members' own records, and the series may have further members that aren't given here. A pair of members is compared in the methods that have both. The methods disagree on it if two put it in opposite orders, each by more than any stated margin, and it's otherwise too close to tell if one is within that margin. Signs are counted likewise. A percentage is null where the mean size is within the margin. Agreement between methods doesn't show that they're right.", "quantities": [{"quantity": "the peak stress, in GPa", "methods_and_checks": ["The ideal strength is the first peak of the true stress against the engineering strain, along a path that keeps the cell's periodicity and the symmetry that the load leaves. It is an upper bound for a crystal with no defects, and real ones usually fail far below it. Each functional followed its own path in VASP 6.6.1 (a patched build), but any value of HSE06's is an estimate from a single point. On the cases calculated so far, the main method missed its check against published measurements, most of them taken from abstracts or at second hand: a crystal's lowest limit in shear differed from the stress at an indenter's first pop-in by 38% (1.9 GPa) at the median of 22 crystals, and was the higher in 12, and the order was right in 83% of the pairs whose measurements differ by over 30%."], "members": [{"member": "wurtzite BeO", "r2SCAN": 29.1, "PBEsol": 26.7, "RPBE": 26.5, "HSE06": 29.2}, {"member": "wurtzite BN", "r2SCAN": 70.7, "PBEsol": 75.1, "RPBE": 66.6, "HSE06": 77.5}, {"member": "wurtzite AlN", "r2SCAN": 19.9, "PBEsol": 16.8, "RPBE": 18.0, "HSE06": 19.3}, {"member": "wurtzite SiC", "r2SCAN": 40.0, "PBEsol": 33.9, "RPBE": 34.8, "HSE06": 39.7}, {"member": "wurtzite ZnO", "r2SCAN": 6.84, "PBEsol": 6.91, "RPBE": 7.46, "HSE06": 7.84}, {"member": "wurtzite ZnS", "r2SCAN": 6.43, "PBEsol": 6.1, "RPBE": 5.85, "HSE06": 6.5}, {"member": "wurtzite GaN", "r2SCAN": 20.7, "PBEsol": 19.2, "RPBE": 18.6, "HSE06": 21.0}, {"member": "wurtzite GaP", "r2SCAN": 10.4, "PBEsol": 8.65, "RPBE": 8.79, "HSE06": 10.7}, {"member": "wurtzite CdS", "r2SCAN": 2.64, "PBEsol": 2.75, "RPBE": 3.11, "HSE06": 3.25}, {"member": "wurtzite CdSe", "r2SCAN": 2.27, "PBEsol": 2.23, "RPBE": 2.56, "HSE06": 2.76}, {"member": "wurtzite InN", "r2SCAN": 9.08, "PBEsol": 8.75, "RPBE": 8.95, "HSE06": 9.97}, {"member": "wurtzite InP", "r2SCAN": 5.89, "PBEsol": 5.1, "RPBE": 5.33, "HSE06": 6.31}], "agreement": {"margin": 0.2, "all methods": {"on_each_member's_sign": {"agree": 12, "disagree": 0}, "on_each_pair's_order": {"agree": 64, "disagree": 0, "too_close_to_tell": 2}}, "PBEsol against r2SCAN": {"on_each_member's_sign": {"agree": 12, "disagree": 0}, "on_each_pair's_order": {"agree": 65, "disagree": 0, "too_close_to_tell": 1}, "mean_difference": -0.98, "mean_absolute_difference_as_percent_of_the_mean_size": 9.3, "mean_absolute_difference_in_changes_between_members_as_percent_of_their_mean_size": 12.8}, "RPBE against r2SCAN": {"on_each_member's_sign": {"agree": 12, "disagree": 0}, "on_each_pair's_order": {"agree": 65, "disagree": 0, "too_close_to_tell": 1}, "mean_difference": -1.45, "mean_absolute_difference_as_percent_of_the_mean_size": 9.0, "mean_absolute_difference_in_changes_between_members_as_percent_of_their_mean_size": 10.3}, "HSE06 against r2SCAN": {"on_each_member's_sign": {"agree": 12, "disagree": 0}, "on_each_pair's_order": {"agree": 65, "disagree": 0, "too_close_to_tell": 1}, "mean_difference": 0.84, "mean_absolute_difference_as_percent_of_the_mean_size": 5.3, "mean_absolute_difference_in_changes_between_members_as_percent_of_their_mean_size": 7.5}}}, {"quantity": "the strain at the peak, in per cent", "methods_and_checks": ["The ideal strength is the first peak of the true stress against the engineering strain, along a path that keeps the cell's periodicity and the symmetry that the load leaves. It is an upper bound for a crystal with no defects, and real ones usually fail far below it. Each functional followed its own path in VASP 6.6.1 (a patched build), but any value of HSE06's is an estimate from a single point. On the cases calculated so far, the main method missed its check against published measurements, most of them taken from abstracts or at second hand: a crystal's lowest limit in shear differed from the stress at an indenter's first pop-in by 38% (1.9 GPa) at the median of 22 crystals, and was the higher in 12, and the order was right in 83% of the pairs whose measurements differ by over 30%."], "members": [{"member": "wurtzite BeO", "r2SCAN": 31.5, "PBEsol": 28.0, "RPBE": 28.0}, {"member": "wurtzite BN", "r2SCAN": 22.8, "PBEsol": 26.2, "RPBE": 22.8}, {"member": "wurtzite AlN", "r2SCAN": 22.8, "PBEsol": 21.0, "RPBE": 23.1}, {"member": "wurtzite SiC", "r2SCAN": 28.0, "PBEsol": 26.2, "RPBE": 28.0}, {"member": "wurtzite ZnO", "r2SCAN": 24.5, "PBEsol": 24.5, "RPBE": 26.2}, {"member": "wurtzite ZnS", "r2SCAN": 31.5, "PBEsol": 31.5, "RPBE": 31.5}, {"member": "wurtzite GaN", "r2SCAN": 28.0, "PBEsol": 28.0, "RPBE": 28.0}, {"member": "wurtzite GaP", "r2SCAN": 28.0, "PBEsol": 26.4, "RPBE": 28.0}, {"member": "wurtzite CdS", "r2SCAN": 26.3, "PBEsol": 24.5, "RPBE": 29.8}, {"member": "wurtzite CdSe", "r2SCAN": 28.0, "PBEsol": 28.0, "RPBE": 31.5}, {"member": "wurtzite InN", "r2SCAN": 24.5, "PBEsol": 24.5, "RPBE": 24.5}, {"member": "wurtzite InP", "r2SCAN": 28.0, "PBEsol": 24.5, "RPBE": 28.0}], "agreement": {"margin": 2.0, "all methods": {"on_each_member's_sign": {"agree": 12, "disagree": 0}, "on_each_pair's_order": {"agree": 19, "disagree": 1, "too_close_to_tell": 46}}, "PBEsol against r2SCAN": {"on_each_member's_sign": {"agree": 12, "disagree": 0}, "on_each_pair's_order": {"agree": 25, "disagree": 0, "too_close_to_tell": 41}, "mean_difference": -0.883, "mean_absolute_difference_as_percent_of_the_mean_size": 5.4, "mean_absolute_difference_in_changes_between_members_as_percent_of_their_mean_size": 61.5}, "RPBE against r2SCAN": {"on_each_member's_sign": {"agree": 12, "disagree": 0}, "on_each_pair's_order": {"agree": 29, "disagree": 1, "too_close_to_tell": 36}, "mean_difference": 0.458, "mean_absolute_difference_as_percent_of_the_mean_size": 3.9, "mean_absolute_difference_in_changes_between_members_as_percent_of_their_mean_size": 55.1}}}]}